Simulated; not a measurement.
{"film": "amorphous In–Ga oxide (In:Ga = 1:1)", "defect": "an added N₂ molecule", "method": "Plane-wave PAW DFT in our DFT code, at the one k-point (¼, ¼, ¼) and at the film's own fixed lattice. r²SCAN found the structures, with the middle of a smooth cutoff at 330 eV in the searches and then at 540 eV. HSE06, DD-PBE0 and HISS are single points at those structures, at 510 eV. DD-PBE0 has 1/ε∞ = 0.275 of exact exchange, by the film's calculated ε∞, and HISS is a double range-separated hybrid. An even number of electrons was relaxed without spin, and then tested for a lower magnetic state in r²SCAN, but not in the hybrids. \"HSE06, relaxed\" is no single point, but has each structure converged again in HSE06. At each charge DFT relaxed starting structures about the site. Where a first round of those gave a form of the wanted sort, with an even number of electrons, a learned potential proposed more. The lowest form of that sort was taken, which needn't be the lowest in the cell. Where hops were searched, it then settled, step by step, into any lower minimum that it reaches with its charge kept, either over less than 0.2 eV or, if that minimum is no hop away, by a way no higher than its lowest hop. The film wasn't annealed about it. Only whole, neutral N₂ was searched. The first starts lay within about 3.5 Å of the chosen O, and were followed wherever they relaxed to. No dispersion correction was added, which would lower a molecule's energy in the film. Its turning and rattling are treated as harmonic vibrations, which is crude in a wide void. A hop moves the defect by over 1.5 Å, or changes which anions are bonded to each other. It keeps its charge all the way, and in r²SCAN has a barrier back of at least 0.15 eV. Ways on which the charge leaves for a band weren't aimed at, and don't count. A hop may only cross the void that it's in, and leaving that can take several times as much, so the lowest doesn't show how mobile it is. It starts beside its cell's widest void, so the barriers to leaving that are probably higher than those between narrower places. A hop's barrier is r²SCAN's highest saddle over the start, with no zero-point energy or correction for images. Where it has several, those within 0.1 eV of that one were tested too, and some lower ones, as where its prefactor is large. Its rate adds the waiting time over any of them that lengthens the wait by a quarter or more in some method. An untested one may still be the slowest. A rate is along that one way, and counts no time in any minimum but the start. A hop's end may fall further. A single hop may be undone, so these aren't the activation energies of diffusion. Rates are from harmonic transition-state theory with quantum modes and no thermal expansion, times Skodje and Truhlar's tunnelling factor for a parabolic barrier. A prefactor is one saddle's rate divided by exp(−barrier/kT), so it includes the zero-point energy, which the barrier leaves out. Every method's rate has r²SCAN's prefactor, in which any other mode within 15 cm⁻¹ of zero counts as 15. A hop is a site's lowest of its sort in r²SCAN, even where the defect would sooner ionise. A site has no value where none of that sort was converged, and may have none where its search suggests a lower one, so those that have one needn't be typical. Nor has it one in a method in which the hop is shallow, with a filled level at its start or a counted saddle over the conduction edge or within 0.3 eV of it. Of a site's hops that end with the same sort of bonds among anions, only the lowest counts, and none does where a lower way was left unjoined. Two sites that lead to one form and hop count once. Each quantity is over the sites that have it in all the methods shown, if there are at least four, and a method that lacks over a fifth of its sites isn't shown. Any groups are by the metals about the defect's anion at the start.", "film's_making": "The film is modelled by 8 cubic, periodic and stoichiometric cells of 180 atoms, with no surface and no hydrogen of their own. A learned potential cooled each from a melt, at 10 K/ps from 1,900 to 700 K, at no pressure. r²SCAN relaxed the cells to zero pressure, though a cube keeps a shear stress of about 1 GPa, and aged them: it put a vacancy (neutral, and +2) or a proton at each O, or a hydride beside each metal atom, relaxed, undid that and relaxed again, and kept any form that was over 0.04 eV lower with no O–O or metal–metal bond. A wider search can still find lower ones. A sputtered or ALD film isn't made so, and its structure may differ.", "known_errors": {"hops": "At 14 sites of seven such defects in two compositions, r²SCAN's search was repeated with about twice the starts and paths. Two, of F and Cl in an O's place, found lower starts and hadn't ended. Of the others' 14 lowest barriers, eight stayed within 0.05 eV, and six fell, by 3 to 23%, so a lower hop is often missed. Converged again in cells four times as large, in r²SCAN at the lower cutoff, 13 barriers moved by 0.06 eV (root mean square; 4% of their mean), and one of them by about 20%. Another, which moves 26 atoms, didn't converge there. At the same structures, 94 r²SCAN barriers, none of them O₂'s, differed in VASP by 0.05 eV (root mean square; 4% of their mean), and the oxide ion's by 9%. Against the RPA at the same structures, 131 barriers of F, Cl, N₂ and the oxide ion differed by 8% in r²SCAN, 4% in HSE06, 5% in DD-PBE0 and 14% in HISS (root mean squares, over their mean of 1.3 eV). These defects' prefactors weren't tested, and nor was the harmonic approximation."}, "lab_check": {"hops": "We know of no measured barrier or rate that is surely this defect's, so these values are unchecked."}, "density_g/cm³": 6.02, "sites": "8 in 8 cells, each an O that was chosen beside its cell's widest void", "sites_at_which_a_hop_was_found,_by_charge": {"0": 8}, "the barrier of the lowest hop found at charge 0 (N₂ moves to another place), in eV": {"sites": 8, "mean": {"r²SCAN": 2.06, "HSE06": 2.07, "DD-PBE0": 2.08, "HISS": 2.15, "HSE06, relaxed": 2.07}, "standard_deviation": {"r²SCAN": 0.94, "HSE06": 1.03, "DD-PBE0": 1.05, "HISS": 1.18, "HSE06, relaxed": 1.03}, "least": {"r²SCAN": 0.29, "HSE06": 0.24, "DD-PBE0": 0.23, "HISS": 0.21, "HSE06, relaxed": 0.24}, "most": {"r²SCAN": 3.2, "HSE06": 3.41, "DD-PBE0": 3.46, "HISS": 3.75, "HSE06, relaxed": 3.42}}, "log10 of the rate per second of the lowest hop found at charge 0 (N₂ moves to another place), at 100 °C": {"sites": 8, "mean": {"r²SCAN": -15.4, "HSE06": -15.6, "DD-PBE0": -15.6, "HISS": -16.6, "HSE06, relaxed": -15.6}, "standard_deviation": {"r²SCAN": 12.5, "HSE06": 13.7, "DD-PBE0": 13.9, "HISS": 15.6, "HSE06, relaxed": 13.6}}, "log10 of the rate per second of the lowest hop found at charge 0 (N₂ moves to another place), at 250 °C": {"sites": 8, "mean": {"r²SCAN": -7.4, "HSE06": -7.5, "DD-PBE0": -7.6, "HISS": -8.2, "HSE06, relaxed": -7.5}, "standard_deviation": {"r²SCAN": 8.9, "HSE06": 9.7, "DD-PBE0": 9.9, "HISS": 11.1, "HSE06, relaxed": 9.7}}, "log10 of the rate per second of the lowest hop found at charge 0 (N₂ moves to another place), at 400 °C": {"sites": 8, "mean": {"r²SCAN": -3.0, "HSE06": -3.1, "DD-PBE0": -3.1, "HISS": -3.6, "HSE06, relaxed": -3.1}, "standard_deviation": {"r²SCAN": 6.9, "HSE06": 7.6, "DD-PBE0": 7.7, "HISS": 8.6, "HSE06, relaxed": 7.5}}}